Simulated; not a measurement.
{"material": "P-6m2 WN(10-12) on I4₁/a BaWO₄(001)", "family": "metals on semiconductors and insulators", "design": {"substrate": "BaWO4", "film": "WN", "fit": 1}, "method": "One abrupt interface between two stoichiometric slabs in vacuum, at 0 K, with the film strained to the substrate. Indices are on the axes of each space group's standard setting. Each crystal was relaxed beforehand in r²SCAN+rVV10 in VASP. The learned potential PET-MAD ranked its faces and endings, and with D3 chose the arrangement, and but for magnetic metals and some other magnets set the film's thinning and inner displacements and each slab's far face, which DFT holds as they are. r²SCAN+rVV10 in our DFT code (PAW, 480 eV, dipole correction) relaxed up to 6 Å on each side of the interface, and the same atoms of each slab alone, for up to three pairs of endings. The values are those of the pair with the highest work of separation less the cost of its two cuts, which is the potential's less what the bare slabs gain in DFT. Band edges are those of the unstrained bulk crystals in HSE06, plus any spin–orbit shift from r²SCAN in VASP, lined up by the atoms' potentials in each slab's middle, and followed to the interface along any field there.", "check_against_measurements": {"summary": "The barriers were compared with published measurements on 249 pairs, whatever face was measured and with a pair's two barriers related by its measured gap, and were 0.45 eV off for electrons and 0.53 for holes (root mean square), with the largest misses on wide gaps. Their differences between two substrates under one metal beat predicting none, though for electrons only narrowly without the gaps of over 5 eV, but those between two metals on one substrate didn't: they were 0.44 eV off against 0.38, though 70% of those measured at 0.2 eV or more had the right sign. The works were compared with those of 62 pairs, mostly from liquid drops on ceramics or glass and then raised by 28% (the median by which the solid metals' calculated surface energies exceed their liquids' measured surface tensions), and were 0.76 J/m² too high on average, most of all on nitrides, SiC and diamond, and their differences were worse than predicting none (1.04 against 0.54 J/m²). The dipole is unchecked. Where two metals' barriers were calculated to differ by 0.65 eV or more, the measured difference was typically a third of that, so a ranking of metals is the calculation's, and may not hold in real contacts. The 25 electron barriers that were calculated at 0.6 eV or less, with 1.5 eV or more for holes, were 0.5 eV too low on average. About a fifth of the library was added after this comparison: most of its magnets, ordered alloys and semimetals, every crystal of over 24 atoms, and those with Pr, Nd or a noble gas. Eleven electron barriers with those metals, seven of them Cr's, were then 0.77 eV off, or 0.43 without Cr on BN, which was 2.2 eV too low. Three more were stopped unfinished.", "properties": {"electron barrier": {"bar": "missed, with an error in a change of substrate of 0.63 eV, against a bar of 0.40 and 1.31 for predicting no change", "least_change_taken_as_resolved": "0.65 eV"}, "hole barrier": {"bar": "missed, with an error in a change of substrate of 0.80 eV, against a bar of 0.40 and 1.71 for predicting no change", "least_change_taken_as_resolved": "0.8 eV"}}, "failed": {"a barrier's change between two metals on one substrate": "an error of 0.44 eV, against a bar of 0.40 and 0.38 for predicting no change", "work of separation": "an error in a change of 1.04 J/m², against a bar of 0.45 and 0.54 for predicting no change"}}, "known_limit": "Against measurements of liquid metals on crystals with a gap, this method's works of separation did worse than predicting no change. They are those of ideal, clean faces, and can be many times the measured ones, above all on diamond, SiC and nitrides. Our DFT code often warns that a k-mesh, which is shifted off Γ, lacks the crystal's symmetry. For 107 bulk crystals with that warning, the HSE06 gaps were within 0.1 eV of VASP's. Its effect on the slabs is untested.", "warnings": ["Nothing tests how far the two crystals would react in time, or whether this interface could be grown. Other faces, endings or oxygen contents can give very different values."], "substrate": {"formula": "BaWO4", "space_group": "I4_1/a", "lattice_lengths_A": [5.609, 5.609, 12.56], "face": "(001)", "cells_in_the_ending": 1, "outer_planes_before_relaxing": "O₂, BaW at 1.0 Å, O₂ at 2.0 Å", "on_the_relaxed_bare_face": "each element's outermost atom lies at a depth of 0.0 Å for O, 0.9 Å for Ba and 1.0 Å for W", "hse06_gap_eV": 6.22, "r2scan_rvv10_gap_without_spin_orbit_coupling_eV": 5.19, "spin_orbit_coupling_included": true, "bare_ionisation_energy_eV": 8.03, "bare_electron_affinity_eV": 1.81}, "film": {"formula": "WN", "space_group": "P-6m2", "lattice_lengths_A": [2.845, 2.845, 2.888], "face": "(10-12)", "cells_in_the_ending": 1, "outer_planes_before_relaxing": "W, N at 0.8 Å, W at 1.2 Å, N at 2.1 Å", "on_the_relaxed_bare_face": "each element's outermost atom lies at a depth of 0.0 Å for W and 0.7 Å for N", "note": "The lattice lengths are the unstrained crystal's, and the bare levels the strained film's.", "bare_work_function_eV": 4.45}, "fit": "2 cells of WN(10-12) on 1 of BaWO₄(001), with [1-210] along [100], in 31.5 Å² and 76 atoms; the film is strained by −1.4% and −1.8% in the plane and +1.8% along its normal", "values": {"electron_barrier_eV": 1.71, "hole_barrier_eV": 4.5, "work_of_separation_J_per_m2": 2.13, "shortest_distance_across_A": 1.96, "interface_dipole_eV": 0.92}, "standard_errors": {}, "definitions": {"electron_barrier_eV": "The substrate's conduction edge less the Fermi level.", "hole_barrier_eV": "The Fermi level less the substrate's valence edge.", "work_of_separation_J_per_m2": "The energy to part the interface into two relaxed slabs, with the film still strained.", "shortest_distance_across_A": "The shortest distance between an atom of the substrate and one of the film.", "interface_dipole_eV": "How far joining raises the film's levels against the substrate's, from where a common vacuum level puts them."}, "search": ["the learned potential PET-MAD, with D3's dispersion, relaxed 32 placings, and has a work of separation of 2.19 J/m² for this one", "BaWO₄ ends, before relaxing and in one cell of its face, in O₂, BaW at 1.0 Å, O₂ at 2.0 Å", "WN ends, before relaxing and in one cell of its face, in W, N at 0.8 Å, W at 1.2 Å, N at 2.1 Å"], "other_endings": [], "bonding": "shortest distance across 1.96 Å (W–O, the film's atom first); contacts within 1.17 times their covalent radii and 0.7 Å of both atoms' shortest: W–O 6.4 per nm² at 1.96–2.01 Å, W–Ba 3.2 per nm² at 3.84 Å", "structure": {"cell_A": [[5.609, 0.0, 0.0], [0.0, 5.609, 0.0], [0.0, 0.0, 44.8]], "symbols": "O O Ba W O O O O Ba W O O O O Ba W O O O O Ba W O O O O Ba W O O O O Ba W O O N W N W N W N W N W N W N W N W N W N W N W N W N W N W N W N W N W N W N W N W", "substrate_atoms": 36, "positions_from_the_learned_potential_A": [[1.21, 3.6, 6.82], [4.38, 2.01, 6.82], [2.81, 5.61, 7.74], [5.61, 2.8, 7.82], [4.8, 4.11, 8.77], [0.81, 1.49, 8.76], [3.53, 1.51, 9.9], [2.08, 4.1, 9.89], [0.0, 0.0, 10.88], [2.81, 2.8, 10.88], [1.51, 2.09, 11.88], [4.1, 3.52, 11.88], [4.1, 0.72, 13.02], [1.51, 4.89, 13.02], [0.0, 2.8, 14.02], [2.8, 0.0, 14.02], [2.09, 1.3, 15.02], [3.52, 4.31, 15.02], [0.72, 4.31, 16.16], [4.89, 1.3, 16.16], [2.8, 2.8, 17.16], [0.0, 0.0, 17.16], [4.31, 4.89, 18.16], [1.3, 0.72, 18.16], [1.3, 3.52, 19.3], [4.31, 2.09, 19.3], [2.81, 5.61, 20.29], [0.0, 2.8, 20.28], [4.94, 4.1, 21.31], [0.7, 1.5, 21.29], [3.42, 1.5, 22.59], [2.35, 4.35, 22.76], [5.59, 0.06, 23.47], [2.84, 2.84, 23.59], [1.13, 2.34, 24.17], [4.43, 3.48, 24.39], [4.16, 1.63, 37.98], [5.57, 0.48, 37.25], [5.56, 4.03, 36.8], [1.36, 2.65, 36.17], [4.16, 0.51, 35.61], [5.56, 4.7, 34.82], [5.56, 2.62, 34.47], [1.36, 1.23, 33.6], [4.16, 4.71, 33.17], [5.56, 3.3, 32.33], [5.56, 1.19, 31.91], [1.36, 5.41, 31.07], [4.17, 3.3, 30.65], [5.57, 1.89, 29.82], [5.57, 5.4, 29.43], [1.36, 4.03, 28.52], [4.17, 1.92, 28.21], [5.56, 0.57, 27.29], [5.6, 4.1, 26.89], [1.45, 2.52, 26.08], [1.36, 1.63, 37.98], [2.76, 0.48, 37.25], [2.76, 4.03, 36.8], [4.16, 2.65, 36.17], [1.36, 0.51, 35.61], [2.76, 4.7, 34.82], [2.76, 2.62, 34.47], [4.16, 1.23, 33.6], [1.36, 4.71, 33.17], [2.76, 3.3, 32.33], [2.76, 1.19, 31.91], [4.17, 5.41, 31.07], [1.36, 3.3, 30.64], [2.77, 1.9, 29.83], [2.76, 5.4, 29.43], [4.18, 4.03, 28.52], [1.36, 1.94, 28.19], [2.77, 0.56, 27.33], [2.76, 4.1, 26.94], [4.16, 2.6, 26.13]], "relaxed_positions_A": [[1.21, 3.6, 6.82], [4.38, 2.01, 6.82], [2.81, 5.61, 7.74], [5.61, 2.8, 7.82], [4.8, 4.11, 8.77], [0.81, 1.49, 8.76], [3.53, 1.51, 9.9], [2.08, 4.1, 9.89], [0.0, 0.0, 10.88], [2.81, 2.8, 10.88], [1.51, 2.09, 11.88], [4.1, 3.52, 11.88], [4.1, 0.72, 13.02], [1.51, 4.89, 13.02], [0.0, 2.8, 14.02], [2.8, 0.0, 14.02], [2.09, 1.3, 15.02], [3.52, 4.31, 15.02], [0.72, 4.31, 16.16], [4.89, 1.3, 16.16], [2.8, 2.8, 17.16], [0.0, 0.0, 17.16], [4.31, 4.89, 18.16], [1.3, 0.72, 18.16], [1.3, 3.52, 19.3], [4.31, 2.09, 19.3], [2.82, 5.61, 20.34], [0.0, 2.8, 20.29], [4.94, 4.09, 21.31], [0.71, 1.5, 21.28], [3.46, 1.49, 22.56], [2.29, 4.32, 22.7], [5.59, 0.02, 23.5], [2.85, 2.85, 23.54], [1.16, 2.25, 24.12], [4.42, 3.45, 24.35], [4.17, 1.65, 37.99], [5.57, 0.5, 37.25], [5.57, 4.06, 36.81], [1.36, 2.68, 36.18], [4.17, 0.53, 35.61], [5.57, 4.73, 34.82], [5.57, 2.65, 34.48], [1.36, 1.25, 33.6], [4.16, 4.74, 33.18], [5.56, 3.33, 32.34], [5.57, 1.22, 31.92], [1.35, 5.43, 31.07], [4.17, 3.3, 30.6], [5.57, 1.89, 29.81], [5.56, 5.4, 29.39], [1.36, 4.02, 28.52], [4.15, 1.89, 28.16], [5.54, 0.55, 27.3], [5.6, 4.09, 26.9], [1.46, 2.56, 26.04], [1.36, 1.65, 37.99], [2.76, 0.5, 37.25], [2.76, 4.06, 36.81], [4.17, 2.68, 36.18], [1.36, 0.53, 35.61], [2.76, 4.73, 34.82], [2.76, 2.65, 34.48], [4.16, 1.25, 33.6], [1.36, 4.74, 33.18], [2.76, 3.33, 32.34], [2.76, 1.22, 31.92], [4.17, 5.42, 31.08], [1.36, 3.29, 30.62], [2.75, 1.89, 29.81], [2.76, 5.39, 29.39], [4.17, 4.03, 28.51], [1.36, 1.91, 28.12], [2.74, 0.54, 27.28], [2.73, 4.12, 26.9], [4.18, 2.61, 26.15]], "largest_force_eV_per_A": 0.07}, "run_times": ["structure search with the learned potential PET-MAD and D3 (76 atoms): 163 s on 16 vCPUs (AMD EPYC).", "r²SCAN+rVV10 potentials and edges of a bulk crystal in our DFT code (12 atoms): 6 s on 16 vCPUs (AMD EPYC).", "HSE06 band edges of a bulk crystal in our DFT code (12 atoms): 25 s on 16 vCPUs (Intel Xeon).", "r²SCAN+rVV10 relaxation of a slab in our DFT code, 3 runs (36 to 76 atoms): 32 to 250 s each on 16 vCPUs (AMD EPYC).", "r²SCAN+rVV10 single point of a slab in our DFT code, 3 runs (36 to 76 atoms): 17 to 205 s each on 16 vCPUs (AMD EPYC)."]}